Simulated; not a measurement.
{"series": "Adsorption of the methylsilanes on fluorinated monoclinic ZrO₂(-111), with 18.0 F per nm²", "what_changes": "the number of methyl groups", "about": "These values are gathered from the members' own records, and the series may have further members that aren't given here. A pair of members is compared in the methods that have both. The methods disagree on it if two put it in opposite orders, each by more than any stated margin, and it's otherwise too close to tell if one is within that margin. Signs are counted likewise. A percentage is null where the mean size is within the margin. Agreement between methods doesn't show that they're right.", "quantities": [{"quantity": "adsorption energy, in eV", "methods_and_checks": ["Plane-wave PAW DFT, with one adsorbate in a periodic slab's cell. A learned potential proposed the poses, r²SCAN+rVV10 relaxed the best, and the other functionals took its lowest structure, which they relaxed again on metals and left as it was elsewhere, so another form may be lower in them. Each value is for the lowest structure found in which the adsorbate stays whole, counted from the clean slab and the free adsorbate, and is negative for binding. A member that reacted in every start, or in effect in its lowest structure, is missing. Reactions weren't searched for and no barrier was calculated, so a member with no remark on a lower product may be only metastable too. Members can also differ in their cell, as each one's coverage shows, and unlike surfaces in their slab's thickness and in how fully they're ended."], "members": [{"member": "SiH4", "note": "0.8 per nm²; H partly bonded to the surface's Zr at 2.45 Å; counted from a metastable form of the clean slab; its class is unchecked against measurements", "r²SCAN+rVV10": -0.31, "rev-vdW-DF2": -0.23, "RPBE-D3": -0.18, "HSE06-D3": -0.38, "ωB97M-V": -0.34}, {"member": "SiHMe3", "note": "0.8 per nm²; H bonded to the surface's Zr at 2.18 Å, with 1 Zr–F bond of the slab opened; counted from a metastable form of the clean slab; its class is unchecked against measurements", "r²SCAN+rVV10": -0.8, "rev-vdW-DF2": -0.69, "RPBE-D3": -0.68, "HSE06-D3": -0.98, "ωB97M-V": -0.83}, {"member": "SiMe4", "note": "0.8 per nm²; H partly bonded to the surface's Zr at 2.73 Å; counted from a metastable form of the clean slab; its class is unchecked against measurements", "r²SCAN+rVV10": -0.43, "rev-vdW-DF2": -0.32, "RPBE-D3": -0.35, "HSE06-D3": -0.52, "ωB97M-V": -0.46}], "agreement": {"margin": 0.05, "all methods": {"on_each_member's_sign": {"agree": 3, "disagree": 0}, "on_each_pair's_order": {"agree": 3, "disagree": 0}}, "rev-vdW-DF2 against r²SCAN+rVV10": {"on_each_member's_sign": {"agree": 3, "disagree": 0}, "on_each_pair's_order": {"agree": 3, "disagree": 0}, "mean_difference": 0.1, "mean_absolute_difference_as_percent_of_the_mean_size": 19.5, "mean_absolute_difference_in_changes_between_members_as_percent_of_their_mean_size": 6.1}, "RPBE-D3 against r²SCAN+rVV10": {"on_each_member's_sign": {"agree": 3, "disagree": 0}, "on_each_pair's_order": {"agree": 3, "disagree": 0}, "mean_difference": 0.11, "mean_absolute_difference_as_percent_of_the_mean_size": 21.4, "mean_absolute_difference_in_changes_between_members_as_percent_of_their_mean_size": 10.2}, "HSE06-D3 against r²SCAN+rVV10": {"on_each_member's_sign": {"agree": 3, "disagree": 0}, "on_each_pair's_order": {"agree": 3, "disagree": 0}, "mean_difference": -0.113, "mean_absolute_difference_as_percent_of_the_mean_size": 22.1, "mean_absolute_difference_in_changes_between_members_as_percent_of_their_mean_size": 22.4}, "ωB97M-V against r²SCAN+rVV10": {"on_each_member's_sign": {"agree": 3, "disagree": 0}, "on_each_pair's_order": {"agree": 3, "disagree": 0}, "mean_difference": -0.03, "mean_absolute_difference_as_percent_of_the_mean_size": 5.8, "mean_absolute_difference_in_changes_between_members_as_percent_of_their_mean_size": 0.0}}}]}